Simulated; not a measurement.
{"formula": "LuOsH5", "space_group": "Cmcm", "property": "orbital make-up of the electronic states", "method": {"name": "r²SCAN, with Löwdin's projections of the states", "program": "our DFT code", "known_error": "In our tests on 61 crystals, our DFT code and VASP agreed within 0.05 eV on a centre and 1 point on a share nine times in ten, but another choice of orbitals often changes a share by 10 to 60% of itself, and typically moves a centre by 0.1 eV, or by 0.3 for an early metal's d and 0.7 for a metal's p."}, "notes": ["Our DFT code projects the states on free atoms' orbitals, made orthogonal by Löwdin's method, and our own script averages over energy, so counts and shares are approximate.", "A shell's centre is the mean energy of the middle 80% of its filled states, over all its element's atoms, and its marks are the means around their 10% and 90% points. Its count includes its share of the bonds, so a formally empty shell has one too.", "Energies are from the valence-band top, and states are counted down to −12 eV, or −17 for Lu 5d. A shell may have gaps between its marks, so its centre is a mean and needn't be a level. Weight in a distant band can pull a mark far out, and the centre too.", "The shares of the highest filled and the lowest empty state are means over any states that are degenerate with them. Those within 0.3 eV can differ, since a flatter band nearby can outweigh that state.", "The rest of the states lies in shells that aren't named, such as most elements' outer s, or in no orbital, as between the atoms. Most metals' empty p shells aren't projected on, so their neighbours' counts and shares take in part of that weight.", "The d shell of Lu is wide enough to take in part of the neighbours' states, so its weight in the filled states can be too high.", "r²SCAN puts Lu's filled 4f levels too high, so their centre is too shallow.", "These states are calculated without spin–orbit coupling, which would split Lu 4f and Os 5d.", "The remaining notes are on the crystal's structure and ground state.", "The gap in r²SCAN is typically 20 to 30% too narrow, by our tests.", "With spin–orbit coupling a gap in r²SCAN is usually too narrow, so it needn't be nearer the real one than the gap without."], "values": {"filled_shells": {"Lu 5d": {"electrons_per_atom": 1.9, "centre_eV": -3.87, "lower_mark_eV": -7.0, "upper_mark_eV": -1.1}, "Lu 4f": {"electrons_per_atom": 14.0, "centre_eV": -4.51, "lower_mark_eV": -4.6, "upper_mark_eV": -4.4}, "Os 5d": {"electrons_per_atom": 7.2, "centre_eV": -2.38, "lower_mark_eV": -6.3, "upper_mark_eV": -0.3}, "H 1s": {"electrons_per_atom": 1.1, "centre_eV": -5.0, "lower_mark_eV": -7.9, "upper_mark_eV": -2.1}}, "shares_within_0.3_eV_of_the_valence_band_top_percent": {"Os 5d": 90, "Lu 5d": 5, "H 1s": 3, "the rest": 2}, "shares_within_0.3_eV_of_the_conduction_band_bottom_percent": {"Os 5d": 42, "Lu 5d": 41, "H 1s": 5, "the rest": 13}, "shares_of_the_highest_filled_state_percent": {"Os 5d": 97, "Lu 5d": 1, "the rest": 1}, "shares_of_the_lowest_empty_state_percent": {"Os 5d": 43, "Lu 5d": 41, "H 1s": 4, "the rest": 12}}, "structure": {"cell": {"a": 4.672, "b": 8.231, "c": 6.041}, "sites": [["Lu", "4c", 0, 0.3267, 0.25], ["Os", "4a", 0, 0, 0], ["H", "4c", 0, 0.8849, 0.25], ["H", "16h", 0.2322, 0.3718, 0.5644]], "relaxed_in": "r²SCAN", "starting_structure": "a guess, made by putting other elements into another crystal's structure, and relaxing or resizing it with learned potentials"}, "ground_state": {"method": "r²SCAN", "program": "our DFT code", "energy_above_hull_meV_per_atom": 0, "magnetic_order": "none"}, "run_times": {"this_property": ["Our DFT code, r²SCAN single point with density of states (14 atoms, 144 k-points, 1,764-point k-mesh for the density of states): 24 s on 16 vCPUs (Intel Xeon)."]}}